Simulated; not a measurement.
{"reaction": "Rh(acac) + H2O → RhH(acac)(OH)", "what": "Oxidative addition in the gas: the metal inserts into the O–H bond of H2O.", "abbreviations": {"acac": "acetylacetonate, C5H7O2"}, "about": "One reaction of two uncharged molecules in the gas. The first is a precursor for atomic layer or chemical vapour deposition, a fragment of one or the product of its earlier exchanges, and the other a co-reactant, etchant, by-product or radical that it may meet. Such reactions run where doses overlap, and are only analogues of those on a surface. The reaction was listed by rule, so the same pair may react faster in another way, and its molecules may never have been made. Each is taken as a monomer, though some, such as BH3 and many of Al's, dimerise. Formulas show which atoms are joined, and no multiple bonds.", "method": {"program": "PySCF 2.15.1, in Gaussian basis sets with density fitting. Elements beyond Kr have scalar-relativistic core potentials, and lighter ones no relativity.", "search": "The learned potential OrbMol-v2 searched each molecule's shapes, conformers and spins. It sought the path from random guesses with the bonds half made, and by drawing the free molecules together, and followed each saddle down on both sides. Isomers of one complex are taken to interconvert freely.", "structures": "The lowest few forms of each molecule and the lowest path's saddles were relaxed in ωB97X-D3(BJ), in def2-TZVP with def2-SVP on C and H. So were that path's intermediates, and the reactants' complex and the deepest one where the potential binds them by over 34 kJ/mol, in one whole spin. That functional also gave the harmonic vibrations (by finite differences), the dipoles, the Mayer bond orders and the Hirshfeld charges, whose free atoms are spherical, spin-restricted Hartree–Fock ones.", "energies": "Single points on those structures in def2-TZVPD, with no counterpoise correction. ωB97M-V is the main method, and each molecule has the spin that is lowest in it. Open shells are unrestricted, and so is a singlet saddle, pair's complex or molecule with a partly filled d shell, where ωB97X-D3(BJ) finds that lower. Those states were tested for stability only in that functional, from which the others start. The d⁰ molecules of Cr, Ru and Os were tested too, unless a doubt says otherwise, but are taken as open shells only where all four functionals prefer that by 8 kJ/mol or more, since exact exchange favours it. Other singlet molecules are restricted and untested. r²SCAN has no exact exchange, and usually puts barriers too low. Spin–orbit coupling is left out, but for the levels of free O, OH and halogen atoms, which are from separate first-order PBE0 runs in our DFT code.", "CCSD(T)": "On restricted Hartree–Fock orbitals with a frozen core, in def2-TZVPP, plus MP2's change on going to def2-QZVPP. It isn't extrapolated to a complete basis. Transition metals' outer s and p shells, and the d shells of Ga to Br and In to I, are correlated in these valence bases with no counterpoise correction, which overbinds their saddles and complexes (by up to 26 kJ/mol, or 39%, in a few tests in MP2).", "thermal_terms": "Ideal gases at 1 bar, of rigid rotors with unscaled harmonic vibrations, each in one conformer. The entropy of modes under about 100 cm⁻¹ is damped by Grimme's formula. All the methods share these terms.", "rates": "Transition-state theory from the free reactants over each saddle, with Eckart's tunnelling. That is in series with their meeting, as hard spheres 5 Å across, and with the products' parting, by detailed balance with such a meeting (or for a single product, with its falling apart at kT/h). They're forward rates, in the limit of high pressure, with any complex in a steady state. An error of 10 kJ/mol changes one eightfold at 300 °C. The shared entropies' error can be tenfold too, and isn't in the spread."}, "known_errors": ["Against measurements on small molecules, ωB97M-V missed three of our five marks. Its reaction enthalpies are off by 7 kJ/mol on average (8%) in 27 cases with no transition metal, which passed, and by 20 (24%) in 14 with one, which missed. Its 16 rates of abstraction are off threefold on average, which passed. Its 12 other rates are off twentyfold, and their changes between like cases by 106%, which missed. The worst are its only two of transition metals: Ti(NMe2)4 with NH3 is ten million times too slow, for no known reason, and Fe(CO)4 with H2, which changes spin, 20,000 times too fast. Its 20 activation energies are off by 7 kJ/mol (42%), which missed. In that order CCSD(T), which lacks that Ti case, is off by 6%, 16%, elevenfold, eightfold and 21%. Four more cases have no calculated rate. Nearly all the rates are of silanes and germanes, and none is of Mo, W, Ru, Rh or Ir, nor of an exchange between centres, a silylation, an addition to an oxo or a transfer of O.", "In 47 random cases with a rate, most of them small, a separate search from other random starts gave one over ten times higher in 1 (2%), by 300,000 times, and over ten times lower in 2.", "DFT refines only the potential's lowest saddle for a stage, unless that fails. "], "molecules": {"Rh(acac)": {"spin": "triplet", "other_spins_over_it_kJ_mol": {"singlet, as one determinant that mixes spins (⟨S²⟩ is 0.48 in ωB97M-V), so the pure spin's gap can be twice this": {"ωB97M-V": 2.5, "PW6B95-D3(BJ)": -4.1, "PBE0-D3(BJ)": 1.7, "r²SCAN-D4": -6.0}}, "charges_e": ["Rh +0.36"], "dipole_D": 0.15, "symmetry_number": 2}, "H2O": {"spin": "singlet", "reacting_bonds": ["O–H 0.96 Å, order 1.00"], "dipole_D": 2.05, "symmetry_number": 2}, "RhH(acac)(OH)": {"spin": "singlet", "reacting_bonds": ["Rh–O 1.90 Å, order 0.93", "Rh–H 1.50 Å, order 0.98"], "charges_e": ["Rh +0.49"], "dipole_D": 4.37, "symmetry_number": 1}}, "the_parted_bond_in_the_product": "O–H 2.55 Å, order 0.00", "reaction_enthalpy_at_298_K_kJ_mol": {"ωB97M-V": -55.6, "PW6B95-D3(BJ)": -63.2, "PBE0-D3(BJ)": -65.1, "r²SCAN-D4": -118.5, "CCSD(T)": -81.2, "range": "62.9 kJ/mol, 82% of their mean size", "signs": "agree"}, "of_which_zero_point_kJ_mol": 4.5, "reaction_entropy_at_298_K_J_mol_K": -156.7, "ωB97M-V_reaction_free_energy_at_1_bar_kJ_mol": {"100 °C": 3.1, "200 °C": 18.9, "300 °C": 34.6, "400 °C": 50.1}, "paths": [{"whole_spin": "singlet", "tries": 176, "path": "The lowest found. A lower one may exist.", "stages": [{"saddle_between": "the reactants' complex and the product, by descents on the potential, whose saddle is like this one", "imaginary_mode_cm-1": "1063i", "enthalpy_over_the_free_reactants_at_298_K_kJ_mol": {"ωB97M-V": 7.3, "PW6B95-D3(BJ)": -3.8, "PBE0-D3(BJ)": -6.8, "r²SCAN-D4": -55.3, "CCSD(T)": -26.2, "range": "62.6 kJ/mol, 315% of their mean size", "signs": "differ"}, "of_which_zero_point_kJ_mol": 0.9, "entropy_at_298_K_J_mol_K": -162.6, "parting": ["O–H 1.48 Å, order 0.30"], "forming": ["Rh–O 2.01 Å, order 0.63", "Rh–H 1.54 Å, order 0.72"], "charge_on_the_first_reactants_atoms_e": 0.19, "structure_Å": "Rh 0.00 0.00 0.00; C -3.81 -1.27 -1.48; H -3.44 -1.99 -2.23; H -4.65 -0.71 -1.90; H -4.14 -1.84 -0.61; C -2.67 -0.36 -1.08; O -1.66 -0.96 -0.59; C -2.78 1.03 -1.26; H -3.71 1.40 -1.70; C -1.83 2.00 -0.90; C -2.12 3.46 -1.14; H -2.05 4.00 -0.19; H -1.36 3.87 -1.82; H -3.12 3.62 -1.58; O -0.69 1.79 -0.36; O 1.78 0.74 0.56; H 1.75 1.70 0.52; H 1.28 0.36 -0.77"}]}, {"whole_spin": "triplet", "tries": 176, "path": "The lowest found. A lower one may exist.", "stages": [{"saddle_between": "the reactants' complex and the product, by descents in DFT", "imaginary_mode_cm-1": "1081i", "enthalpy_over_the_free_reactants_at_298_K_kJ_mol": {"ωB97M-V": 74.8, "PW6B95-D3(BJ)": 68.1, "PBE0-D3(BJ)": 59.7, "r²SCAN-D4": 16.4, "range": "58.4 kJ/mol, 107% of their mean size", "signs": "agree"}, "of_which_zero_point_kJ_mol": -5.2, "entropy_at_298_K_J_mol_K": -137.7, "parting": ["O–H 1.44 Å, order 0.33"], "forming": ["Rh–O 2.03 Å, order 0.61", "Rh–H 1.58 Å, order 0.65"], "charge_on_the_first_reactants_atoms_e": 0.12, "spin_on_them": 1.81, "structure_Å": "Rh 0.00 0.00 0.00; C -4.07 1.62 0.70; H -4.30 1.04 1.60; H -4.98 1.72 0.08; H -3.75 2.62 1.03; C -2.93 0.96 -0.04; O -1.86 0.83 0.62; C -3.12 0.54 -1.37; H -4.10 0.72 -1.82; C -2.15 -0.10 -2.16; C -2.50 -0.51 -3.57; H -2.35 -1.60 -3.68; H -3.53 -0.26 -3.84; H -1.81 -0.02 -4.27; O -0.96 -0.39 -1.81; O 1.88 -0.23 0.73; H 2.05 -1.12 1.07; H 1.35 -0.61 -0.56"}], "lowest_complexes_found": [{"what": "the reactants' complex", "enthalpy_over_the_free_reactants_at_298_K_kJ_mol": {"ωB97M-V": -62.6, "PW6B95-D3(BJ)": -59.5, "PBE0-D3(BJ)": -59.6, "r²SCAN-D4": -70.6, "range": "11.1 kJ/mol, 18% of their mean size", "signs": "agree"}, "entropy_at_298_K_J_mol_K": -127.9, "parting": ["O–H 0.97 Å, order 0.96"], "forming": ["Rh–O 2.31 Å, order 0.27", "Rh–H 2.50 Å, order 0.00"], "charge_on_the_first_reactants_atoms_e": -0.12, "spin_on_them": 1.98}]}], "rates": {"whole_spin": "singlet", "°C": [100, 200, 300, 400], "log10_rate_constant_cm3_per_molecule_and_s": {"ωB97M-V": [-15.6, -15.3, -15.1, -14.9], "PW6B95-D3(BJ)": [-14.3, -14.3, -14.2, -14.1], "PBE0-D3(BJ)": [-14.0, -14.0, -13.9, -13.9], "r²SCAN-D4": [-9.3, -9.3, -9.7, -10.2], "CCSD(T)": [-11.2, -11.8, -12.2, -12.4], "range": [6.3, 6.0, 5.4, 4.7]}, "ωB97M-V_log10_chance_per_collision": [-6.4, -6.1, -5.9, -5.7], "ωB97M-V_limited_at_300_°C_by": "a saddle", "ωB97M-V_tunnelling_factor_at_the_highest_saddle": [2.0, 1.5, 1.3, 1.2]}, "doubts": ["A single product has to lose its energy in collisions, so at a reactor's low pressure the rate can be far lower, or the product may fall apart in another way.", "Some of these results are doubtful; see the notes after them."], "notes_on_the_results": {"doubts": ["Rh(acac) is lower as a singlet in PW6B95-D3(BJ) (4 kJ/mol) and r²SCAN-D4 (6 kJ/mol), but every method's values are for the triplet.", "The rate is the singlet path's, which the reactants in their lowest spins can reach only by a change of spin. That crossing wasn't calculated, and can make it far slower.", "The triplet path, which the reactants enter with no crossing, gives a log10 rate constant of -20.0 at 300 °C in ωB97M-V, which is what would remain if they never crossed on the way in."]}, "run_times": ["search over shapes, conformers and spins, with the learned potential OrbMol-v2, 3 runs (3 to 18 atoms): 13 to 85 s each on 4 vCPUs (Intel Xeon).", "ωB97X-D3(BJ) relaxations and vibrations, and single points in four functionals, in PySCF, 2 runs (15 to 18 atoms): 2,084 to 3,015 s each on 8 vCPUs (AMD EPYC).", "ωB97X-D3(BJ) relaxations and vibrations, and single points in four functionals, in PySCF (3 atoms): 18 s on 4 vCPUs (AMD EPYC).", "search for a reaction's path, with the learned potential OrbMol-v2, 4 runs (18 atoms): 273 to 614 s each on 16 vCPUs (AMD EPYC, Intel Xeon).", "ωB97X-D3(BJ) saddle search and vibrations, and single points in four functionals, in PySCF, 2 runs (18 atoms): 957 to 7,251 s each on 8 vCPUs (AMD EPYC).", "CCSD(T) in a triple-zeta basis, and MP2 in that and a quadruple-zeta one, in PySCF, 3 runs (15 to 18 atoms): 4,455 to 16,687 s each on 32 vCPUs (AMD EPYC).", "ωB97X-D3(BJ) relaxation of a complex, its vibrations, and single points in four functionals, in PySCF (18 atoms): 3,911 s on 8 vCPUs (AMD EPYC).", "CCSD(T) in a triple-zeta basis, and MP2 in that and a quadruple-zeta one, in PySCF (3 atoms): 5 s on 4 vCPUs (AMD EPYC)."]}